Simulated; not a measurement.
{"series": "Adsorption of compounds of Ga on Ru(0001), with a full layer of H in fcc hollows", "what_changes": "the ligands", "about": "These values are gathered from the members' own records, and the series may have further members that aren't given here. A pair of members is compared in the methods that have both. The methods disagree on it if two put it in opposite orders, each by more than any stated margin, and it's otherwise too close to tell if one is within that margin. Signs are counted likewise. A percentage is null where the mean size is within the margin. Agreement between methods doesn't show that they're right.", "quantities": [{"quantity": "adsorption energy, in eV", "methods_and_checks": ["Plane-wave PAW DFT, with one adsorbate in a periodic slab's cell. A learned potential proposed the poses, r²SCAN+rVV10 relaxed the best, and the other functionals took its lowest structure, which they relaxed again on metals and left as it was elsewhere, so another form may be lower in them. Each value is for the lowest structure found in which the adsorbate stays whole, counted from the clean slab and the free adsorbate, and is negative for binding. A member that reacted in every start, or in effect in its lowest structure, is missing. Reactions weren't searched for and no barrier was calculated, so a member with no remark on a lower product may be only metastable too. Members can also differ in their cell, as each one's coverage shows, and unlike surfaces in their slab's thickness and in how fully they're ended."], "members": [{"member": "GaCl3", "note": "1.0 per nm²; Ga bonded to the surface's Ru at 2.74 Å; counted from the monomer, though its vapour can be largely dimers; its class is unchecked against measurements", "r²SCAN+rVV10": -0.76, "rev-vdW-DF2": -0.58, "vdW-DF2": -0.44}, {"member": "GaMe3", "note": "1.0 per nm²; no bond to the surface; its class is unchecked against measurements", "r²SCAN+rVV10": -0.6, "rev-vdW-DF2": -0.48, "vdW-DF2": -0.46}, {"member": "GaEt3", "note": "1.0 per nm²; no bond to the surface; its class is unchecked against measurements", "r²SCAN+rVV10": -0.85, "rev-vdW-DF2": -0.72, "vdW-DF2": -0.69}], "agreement": {"margin": 0.05, "all methods": {"on_each_member's_sign": {"agree": 3, "disagree": 0}, "on_each_pair's_order": {"agree": 2, "disagree": 0, "too_close_to_tell": 1}}, "rev-vdW-DF2 against r²SCAN+rVV10": {"on_each_member's_sign": {"agree": 3, "disagree": 0}, "on_each_pair's_order": {"agree": 3, "disagree": 0}, "mean_difference": 0.143, "mean_absolute_difference_as_percent_of_the_mean_size": 19.5, "mean_absolute_difference_in_changes_between_members_as_percent_of_their_mean_size": 24.0}, "vdW-DF2 against r²SCAN+rVV10": {"on_each_member's_sign": {"agree": 3, "disagree": 0}, "on_each_pair's_order": {"agree": 2, "disagree": 0, "too_close_to_tell": 1}, "mean_difference": 0.207, "mean_absolute_difference_as_percent_of_the_mean_size": 28.1, "mean_absolute_difference_in_changes_between_members_as_percent_of_their_mean_size": 72.0}}}]}